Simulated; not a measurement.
{"material": "amorphous Si₅₈Y₃₀Sc₁₂ oxynitride with 5% N", "family": "silicate, aluminate and oxynitride glasses", "design": {"Al": 0, "Mg": 0, "Sr": 0, "La": 0, "Y": 30, "Sc": 12, "Ta": 0, "Ti": 0, "nitrogen": 5}, "nominal_atomic_percent": {"Si": 21.12, "Y": 10.92, "Sc": 4.37, "O": 60.41, "N": 3.18}, "method": "One small cell of this glass, which a learned potential quenched from the melt. r²SCAN in the DFT code relaxed the atoms without spin, in a cell whose volume the potential had set, and HSE06 was run on the result. A gap lies between a cell's highest filled and lowest empty levels at Γ, so tail and defect states count. The formation energy is from the elements' crystals and O₂ and N₂ molecules, with no correction. The quench is many orders of magnitude faster than any real melt's, and the glass has no hydrogen or pores, so a deposited film may be denser or lighter. This composition may crystallise, unmix or lose nitrogen when it is really melted.", "check_against_measurements": "None of these values has been checked against measurements.", "atoms_in_the_cell": {"N": 3, "O": 49, "Sc": 4, "Si": 17, "Y": 9}, "shows_crystalline_order": false, "formation_energy_ev_per_atom": -3.172, "r2scan_gap_ev": 3.988, "hse06_gap_ev": 5.144, "relaxation": {"converged": true, "steps": 6, "energy_change_ev": -0.081, "largest_force_left_ev_per_angstrom": 0.047}, "structure_from_the_learned_potential": {"cubic_cell_side_angstrom": 10.326, "positions_angstrom": {"N": [[0.364, 4.066, 4.583], [3.179, 8.508, 6.19], [4.891, 0.262, 6.934]], "O": [[6.727, 5.817, 3.909], [2.39, 2.441, 2.729], [4.084, 8.474, 8.669], [7.023, 9.872, 2.999], [5.725, 7.712, 1.34], [6.294, 3.551, 9.95], [9.621, 10.119, 8.637], [3.106, 2.434, 5.651], [2.877, 8.61, 3.467], [9.309, 8.536, 1.94], [2.756, 8.534, 0.793], [6.368, 0.993, 0.452], [0.871, 8.394, 7.488], [1.028, 5.236, 9.778], [1.034, 2.173, 0.18], [1.929, 3.202, 8.305], [9.083, 2.383, 9.436], [2.06, 0.389, 7.75], [8.317, 4.027, 5.886], [8.557, 7.769, 7.782], [10.309, 2.295, 6.496], [5.973, 8.107, 6.949], [5.832, 2.482, 5.909], [7.872, 5.897, 1.453], [4.712, 1.645, 3.764], [3.682, 0.247, 1.867], [0.007, 4.788, 7.348], [6.469, 6.33, 8.823], [4.519, 2.826, 1.387], [1.476, 5.37, 2.286], [1.106, 10.139, 2.268], [7.374, 0.403, 5.421], [0.041, 7.767, 9.782], [4.664, 3.653, 7.903], [9.373, 0.444, 3.619], [1.154, 10.137, 5.356], [7.522, 2.277, 3.484], [3.794, 5.579, 10.072], [7.159, 1.5, 7.812], [9.55, 3.575, 1.586], [4.231, 1.512, 9.577], [6.895, 9.043, 9.27], [1.788, 6.537, 4.684], [9.268, 0.795, 1.052], [4.43, 6.835, 4.533], [2.451, 5.792, 7.675], [4.639, 4.229, 4.311], [9.696, 6.201, 3.421], [5.731, 5.411, 6.383]], "Sc": [[3.614, 1.91, 7.697], [7.906, 0.599, 9.478], [0.491, 1.622, 8.376], [4.433, 5.531, 8.024]], "Si": [[2.531, 9.382, 2.121], [9.858, 8.519, 8.441], [6.326, 0.979, 6.501], [7.703, 0.73, 3.831], [4.561, 8.964, 7.146], [6.972, 7.786, 8.216], [1.808, 9.496, 6.646], [9.911, 3.837, 6.078], [9.797, 2.343, 0.601], [4.526, 2.745, 4.948], [5.418, 2.264, 0.068], [5.416, 5.59, 4.826], [0.829, 5.529, 3.808], [3.025, 7.603, 4.731], [9.797, 10.036, 2.203], [3.813, 1.771, 2.453], [1.358, 4.717, 8.239]], "Y": [[1.152, 1.781, 4.549], [2.25, 7.346, 9.389], [8.344, 4.249, 3.467], [5.022, 9.405, 0.231], [5.91, 5.668, 0.566], [9.938, 6.294, 1.132], [6.906, 3.762, 7.602], [2.306, 3.92, 0.848], [7.344, 7.733, 2.776]]}}, "structure_relaxed_by_dft": {"cubic_cell_side_angstrom": 10.326, "positions_angstrom": {"N": [[0.359, 4.076, 4.591], [3.182, 8.522, 6.177], [4.911, 0.249, 6.978]], "O": [[6.7, 5.804, 3.884], [2.388, 2.435, 2.735], [4.09, 8.441, 8.66], [7.005, 9.878, 3.024], [5.75, 7.727, 1.315], [6.287, 3.561, 9.952], [9.614, 10.108, 8.626], [3.109, 2.408, 5.663], [2.874, 8.58, 3.446], [9.278, 8.546, 1.925], [2.777, 8.534, 0.788], [6.372, 0.993, 0.435], [0.882, 8.391, 7.479], [1.033, 5.211, 9.789], [1.037, 2.184, 0.161], [1.913, 3.189, 8.288], [9.081, 2.373, 9.445], [2.057, 0.389, 7.73], [8.313, 4.044, 5.892], [8.558, 7.756, 7.781], [10.295, 2.305, 6.513], [5.976, 8.09, 6.932], [5.81, 2.484, 5.935], [7.887, 5.885, 1.463], [4.717, 1.638, 3.772], [3.684, 0.241, 1.882], [10.322, 4.796, 7.366], [6.468, 6.338, 8.824], [4.518, 2.806, 1.389], [1.505, 5.362, 2.298], [1.1, 10.115, 2.247], [7.379, 0.422, 5.436], [0.047, 7.746, 9.756], [4.64, 3.667, 7.93], [9.375, 0.455, 3.613], [1.152, 10.126, 5.334], [7.529, 2.284, 3.477], [3.801, 5.588, 10.08], [7.154, 1.54, 7.823], [9.579, 3.577, 1.59], [4.246, 1.519, 9.57], [6.887, 9.056, 9.246], [1.791, 6.537, 4.697], [9.277, 0.802, 1.05], [4.435, 6.834, 4.537], [2.446, 5.78, 7.692], [4.622, 4.223, 4.329], [9.719, 6.205, 3.397], [5.743, 5.404, 6.387]], "Sc": [[3.611, 1.921, 7.706], [7.909, 0.604, 9.47], [0.493, 1.614, 8.382], [4.409, 5.533, 8.016]], "Si": [[2.53, 9.381, 2.116], [9.864, 8.513, 8.422], [6.328, 0.987, 6.517], [7.704, 0.738, 3.845], [4.569, 8.95, 7.139], [6.975, 7.79, 8.203], [1.799, 9.499, 6.627], [9.904, 3.853, 6.087], [9.809, 2.347, 0.602], [4.519, 2.735, 4.952], [5.427, 2.266, 0.062], [5.414, 5.578, 4.828], [0.833, 5.533, 3.812], [3.025, 7.602, 4.731], [9.789, 10.039, 2.202], [3.814, 1.764, 2.464], [1.352, 4.707, 8.243]], "Y": [[1.14, 1.798, 4.569], [2.258, 7.322, 9.402], [8.346, 4.263, 3.451], [5.017, 9.42, 0.205], [5.925, 5.688, 0.557], [9.929, 6.281, 1.135], [6.887, 3.795, 7.604], [2.322, 3.926, 0.857], [7.326, 7.759, 2.795]]}}, "run_times": ["a learned potential's quench at 7 K/ps in LAMMPS, 4 melts to a run, 4 runs (398 to 401 atoms): 4,222 to 4,800 s each on 4 vCPUs (AMD EPYC).", "a learned potential's quench of 6 small cells in LAMMPS (82 atoms): 258 s on 4 vCPUs (AMD EPYC).", "r²SCAN relaxation, 6 runs (80 to 82 atoms): 28 to 106 s each on 16 vCPUs (AMD EPYC, Intel Xeon).", "r²SCAN single point, 6 runs (80 to 82 atoms): 6 to 19 s each on 16 vCPUs (AMD EPYC, Intel Xeon).", "HSE06 single point, 6 runs (80 to 82 atoms): 12 to 40 s each on 16 vCPUs (AMD EPYC, Intel Xeon)."]}